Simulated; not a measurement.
{"formula": "La2CuAl6Si4", "space_group": "R-3m", "property": "orbital make-up of the electronic states", "method": {"name": "r²SCAN, with Löwdin's projections of the states", "program": "our DFT code", "known_error": "In our tests on 61 crystals, our DFT code and VASP agreed within 0.05 eV on a centre and 1 point on a share nine times in ten, but another choice of orbitals often changes a share by 10 to 60% of itself, and typically moves a centre by 0.1 eV, or by 0.3 for an early metal's d and 0.7 for a metal's p."}, "notes": ["Our DFT code projects the states on free atoms' orbitals, made orthogonal by Löwdin's method, and our own script averages over energy, so counts and shares are approximate.", "A shell's centre is the mean energy of the middle 80% of its filled states, over all its element's atoms, and its marks are the means around their 10% and 90% points. Its count includes its share of the bonds, so a formally empty shell has one too.", "Energies are from the Fermi level, and states are counted down to −12 eV, or −17 for La 5d, Al 3p and Si 3p. A shell may have gaps between its marks, so its centre is a mean and needn't be a level. Weight in a distant band can pull a mark far out, and the centre too.", "Densities of states are of both spins, and are converged to about 5%, except beside narrow peaks and in dips. Those at the Fermi level are averaged over about 0.1 eV, so beside a steep edge they take in its tail.", "The rest of the states lies in shells that aren't named, such as most elements' outer s, or in no orbital, as between the atoms. Most metals' empty p shells aren't projected on, so their neighbours' counts and shares take in part of that weight.", "The d shell of La is wide enough to take in part of the neighbours' states, so its weight in the filled states and at the Fermi level can be too high.", "The f shell of La is empty in the free atom, so its count is mixed in from other states, and its weight in the filled states and at the Fermi level depends much on the projection."], "structure": {"cell": {"a": 4.166, "c": 52.684}, "sites": [["La", "6c", 0, 0, 0.4321], ["Cu", "3a", 0, 0, 0], ["Al", "6c", 0, 0, 0.0468], ["Al", "6c", 0, 0, 0.1844], ["Al", "6c", 0, 0, 0.32], ["Si", "6c", 0, 0, 0.1361], ["Si", "6c", 0, 0, 0.2709]], "relaxed_in": "r²SCAN", "starting_structure": "a guess, made by putting other elements into another crystal's structure, and relaxing or resizing it with learned potentials"}, "values": {"filled_shells": {"La 5d": {"electrons_per_atom": 2.2, "centre_eV": -2.77, "lower_mark_eV": -7.3, "upper_mark_eV": -0.5}, "La 4f": {"electrons_per_atom": 0.2, "centre_eV": -2.0, "lower_mark_eV": -5.2, "upper_mark_eV": -0.4}, "Cu 3d": {"electrons_per_atom": 9.7, "centre_eV": -4.54, "lower_mark_eV": -5.2, "upper_mark_eV": -3.7}, "Al 3p": {"electrons_per_atom": 2.0, "centre_eV": -4.31, "lower_mark_eV": -9.1, "upper_mark_eV": -1.3}, "Si 3p": {"electrons_per_atom": 3.1, "centre_eV": -3.2, "lower_mark_eV": -6.1, "upper_mark_eV": -1.4}}, "states_at_the_fermi_level_per_eV_per_atom": 0.24, "mean_states_per_eV_per_atom_in_ranges_from_the_fermi_level": {"−1.5 to 0 eV": 0.24, "−0.3 to 0 eV": 0.22, "0 to 0.3 eV": 0.29, "0 to 1.5 eV": 0.52}, "shares_at_the_fermi_level_percent": {"La 5d": 38, "Al 3p": 22, "Si 3p": 16, "La 4f": 4, "Cu 3d": 1, "the rest": 19}, "states_at_the_fermi_level_per_eV_per_atom_of_its_element": {"La 5d": 0.6, "La 4f": 0.069, "Cu 3d": 0.024, "Al 3p": 0.11, "Si 3p": 0.13}}, "ground_state": {"method": "r²SCAN", "program": "our DFT code", "energy_above_hull_meV_per_atom": 3, "magnetic_order": "none"}, "notes_on_the_results": {"notes": ["Within 1.5 eV of the Fermi level the density of states, per eV and atom and averaged over about 0.1 eV, is highest (0.77) at +1.40 eV. Within 1.5 eV of the Fermi level it is lowest (0.19) at −0.50 eV."]}, "run_times": {"this_property": ["Our DFT code, r²SCAN single point with density of states (13 atoms, 10×10×10 k-mesh, 18×18×18 k-mesh for the density of states): 44 s on 16 vCPUs (AMD EPYC)."]}}